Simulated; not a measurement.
{"material": "Fd-3m ZnGa₂O₄(100) on P4₂/mnm FeGa₃(001)", "family": "junctions of semiconductors and insulators", "design": {"substrate": "FeGa3", "film": "ZnGa2O4", "fit": 1}, "method": "One abrupt interface between two stoichiometric slabs in vacuum, at 0 K, with the film strained to the substrate. Indices are on the axes of each space group's standard setting. Each crystal was relaxed beforehand in r²SCAN+rVV10 in VASP. The learned potential PET-MAD ranked its faces and endings, and with D3 chose the arrangement, and but for magnetic metals and some other magnets set the film's thinning and inner displacements and each slab's far face, which DFT holds as they are. r²SCAN+rVV10 in our DFT code (PAW, 480 eV, dipole correction) relaxed up to 6 Å on each side of the interface, and the same atoms of each slab alone, for up to three pairs of endings. The values are those of the pair with the highest work of separation less the cost of its two cuts, which is the potential's less what the bare slabs gain in DFT. That pair's bare film is then compared, by its shape, with a table, made once beforehand, of the substrates that this library's calculations relaxed for the same cut of its face. Here the most like of them lies clearly above the lowest in a cell that tiles this one, of those with no more paired anions. So the film is also started from that lowest slab, strained to fit, and relaxed and run in the same way as the search's. It ends 0.51 J/m² lower, so the work of separation, the film's bare levels and the dipole are that film's. The field that carries the film's band edges to the interface in the joined cell is still fitted with the search's own film. Band edges are those of the unstrained bulk crystals in HSE06, plus any spin–orbit shift, lined up by the atoms' potentials in each slab's middle, and followed to the interface along any field there. The spin–orbit shifts of FeGa₃ and ZnGa₂O₄ are from r²SCAN in VASP. For ZnGa₂O₄, VASP's first run ended with a residual of over 0.02 in its density, so the shifts are a second's, which left the kinetic energy's density unmixed.", "check_against_measurements": {"summary": "The valence offsets were compared with published measurements on 103 pairs, whatever face was measured, and the conduction offsets on 40, many of them derived from measured gaps. They were 0.91 and 0.93 eV off (root mean square). Half of the valence offsets were within 0.38 eV, but 19 missed by over 1 eV, and the worst by 3.9 eV. Sorted afterwards, those with a face that is said to be made neutral by a partly filled plane, or with a warning of a field, did no better than predicting no change, and those with a gap of over 6 eV were about 1.2 eV off. The work and the dipole are unchecked. About a fifth of the library was added after this comparison: most of its magnets, ordered alloys and semimetals, every crystal of over 24 atoms, and those with Pr, Nd or a noble gas.", "properties": {"valence offset": {"bar": "missed, with a mean error in a change of 0.92 eV, against a bar of 0.35 and 1.76 for predicting no change", "least_change_taken_as_resolved": "0.95 eV"}, "conduction offset": {"bar": "missed, with a mean error in a change of 0.70 eV, against a bar of 0.35 and 1.42 for predicting no change", "least_change_taken_as_resolved": "0.95 eV"}}}, "known_limit": "Our DFT code often warns that a k-mesh, which is shifted off Γ, lacks the crystal's symmetry. For 107 bulk crystals with that warning, the HSE06 gaps were within 0.1 eV of VASP's. Its effect on the slabs is untested.", "warnings": ["Nothing tests how far the two crystals would react in time, or whether this interface could be grown. Other faces, endings or oxygen contents can give very different values."], "caution": "Some of these results are doubtful; see the notes after them.", "substrate": {"formula": "FeGa3", "space_group": "P4_2/mnm", "lattice_lengths_A": [6.168, 6.168, 6.461], "face": "(001)", "cells_in_the_ending": 1, "outer_planes_before_relaxing": "Ga₂, Fe₂Ga₂ at 1.7 Å (the cut goes through a plane of Ga₄, and leaves it partly filled, with Ga₂)", "on_the_relaxed_bare_face": "each element's outermost atom lies at a depth of 0.0 Å for Ga and 1.3 Å for Fe", "hse06_gap_eV": 0.9, "r2scan_rvv10_gap_without_spin_orbit_coupling_eV": 0.58, "spin_orbit_coupling_included": true, "bare_ionisation_energy_eV": 4.69, "bare_electron_affinity_eV": 3.79}, "film": {"formula": "ZnGa2O4", "space_group": "Fd-3m", "lattice_lengths_A": [8.322, 8.322, 8.322], "face": "(100)", "cells_in_the_ending": 1, "outer_planes_before_relaxing": "GaO₂, Zn at 1.1 Å, Ga₂O₄ at 2.2 Å (the cut goes through a plane of Ga₂O₄, and leaves it partly filled, with GaO₂)", "on_the_relaxed_bare_face": "each element's outermost atom lies at a depth of 0.0 Å for O, 1.0 Å for Ga and 1.5 Å for Zn", "note": "The lattice lengths are the unstrained crystal's, and the bare levels the strained film's.", "hse06_gap_eV": 4.41, "r2scan_rvv10_gap_without_spin_orbit_coupling_eV": 3.2, "spin_orbit_coupling_included": true, "bare_ionisation_energy_eV": 8.72, "bare_electron_affinity_eV": 4.3}, "fit": "1 cell of ZnGa₂O₄(100) on 1 of FeGa₃(001), with [011] along [100], in 38.0 Å² and 119 atoms; the film is strained by +4.8% and +4.8% in the plane and −5.6% along its normal", "values": {"valence_offset_eV": null, "conduction_offset_eV": null, "work_of_separation_J_per_m2": null, "shortest_distance_across_A": null, "interface_dipole_eV": null, "alignment": null}, "standard_errors": {}, "definitions": {"valence_offset_eV": "The film's valence edge less the substrate's.", "conduction_offset_eV": "The film's conduction edge less the substrate's.", "work_of_separation_J_per_m2": "The energy to part the interface into two relaxed slabs, with the film still strained.", "shortest_distance_across_A": "The shortest distance between an atom of the substrate and one of the film.", "interface_dipole_eV": "How far joining raises the film's levels against the substrate's, from where a common vacuum level puts them."}, "search": ["FeGa₃ ends, before relaxing and in one cell of its face, in Ga₂, Fe₂Ga₂ at 1.7 Å (the cut goes through a plane of Ga₄, and leaves it partly filled, with Ga₂)", "ZnGa₂O₄ ends, before relaxing and in one cell of its face, in GaO₂, Zn at 1.1 Å, Ga₂O₄ at 2.2 Å (the cut goes through a plane of Ga₂O₄, and leaves it partly filled, with GaO₂)"], "other_endings": null, "bonding": null, "structure": {"cell_A": [[6.168, 0.0, 0.0], [0.0, 6.168, 0.0], [0.0, 0.0, 53.76]], "symbols": "Ga Ga Fe Fe Ga Ga Ga Ga Ga Ga Fe Fe Ga Ga Ga Ga Ga Ga Fe Fe Ga Ga Ga Ga Ga Ga Fe Fe Ga Ga Ga Ga Ga Ga Fe Fe Ga Ga Ga Ga Ga Ga Fe Fe Ga Ga Ga Ga Ga Ga Fe Fe Ga Ga Ga Ga O Ga O Zn O O Ga Ga O O Zn O O Ga Ga O O Zn O O Ga Ga O O Zn O O Ga Ga O O Zn O O Ga Ga O O Zn O O Ga Ga O O Zn O O Ga Ga O O Zn O O Ga Ga O O Zn O Ga O", "substrate_atoms": 56, "positions_from_the_learned_potential_A": [[4.3, 3.47, 6.69], [5.2, 1.05, 6.59], [5.19, 5.21, 7.91], [0.89, 0.9, 8.05], [0.48, 3.2, 7.77], [3.0, 6.12, 7.72], [0.97, 5.2, 9.49], [5.19, 0.99, 9.5], [4.06, 4.05, 9.61], [2.16, 2.09, 9.62], [4.05, 2.12, 11.18], [2.13, 4.04, 11.19], [0.0, 3.09, 11.16], [3.09, 6.16, 11.17], [2.13, 2.13, 12.72], [4.04, 4.04, 12.72], [5.21, 0.96, 12.89], [0.96, 5.21, 12.89], [5.2, 5.2, 14.42], [0.97, 0.97, 14.42], [0.0, 3.08, 14.42], [3.08, 0.0, 14.42], [0.96, 5.21, 15.95], [5.21, 0.96, 15.95], [4.04, 4.04, 16.12], [2.13, 2.13, 16.12], [4.05, 2.12, 17.65], [2.12, 4.05, 17.65], [0.0, 3.08, 17.65], [3.08, 0.0, 17.65], [2.13, 2.13, 19.18], [4.04, 4.04, 19.18], [5.21, 0.96, 19.35], [0.96, 5.21, 19.35], [5.2, 5.2, 20.88], [0.97, 0.97, 20.88], [0.0, 3.08, 20.88], [3.08, 0.0, 20.88], [0.96, 5.21, 22.41], [5.21, 0.96, 22.41], [4.04, 4.04, 22.58], [2.13, 2.13, 22.58], [4.06, 2.11, 24.1], [2.12, 4.05, 24.11], [0.0, 3.09, 24.12], [3.05, 0.0, 24.09], [2.19, 2.05, 25.67], [3.98, 4.09, 25.67], [5.12, 0.82, 25.77], [1.06, 5.32, 25.87], [5.23, 5.2, 27.29], [1.1, 1.03, 27.48], [6.08, 3.03, 27.04], [2.95, 5.62, 27.87], [5.26, 0.89, 28.67], [2.54, 2.54, 28.48], [5.76, 1.24, 47.17], [4.4, 2.22, 46.72], [3.03, 3.31, 46.86], [0.75, 0.88, 45.75], [4.42, 5.17, 44.92], [4.52, 2.5, 44.82], [2.87, 3.96, 45.09], [5.86, 3.95, 44.7], [1.2, 2.61, 44.86], [1.25, 5.3, 44.96], [4.44, 0.7, 43.91], [0.02, 3.96, 42.85], [2.68, 3.93, 43.06], [1.39, 5.46, 42.96], [1.38, 2.4, 42.95], [2.71, 0.83, 42.94], [0.02, 0.81, 42.92], [4.38, 3.92, 41.98], [1.36, 2.19, 41.03], [1.37, 5.65, 41.03], [5.99, 0.84, 41.0], [2.9, 0.84, 41.0], [4.45, 5.65, 40.97], [4.44, 2.19, 40.97], [1.36, 3.92, 40.01], [3.09, 0.84, 39.06], [5.8, 0.85, 39.06], [4.44, 2.38, 39.03], [4.45, 5.46, 39.03], [5.8, 3.93, 39.0], [3.09, 3.92, 39.0], [1.36, 0.84, 38.05], [4.44, 5.28, 37.1], [4.45, 2.57, 37.1], [2.9, 3.92, 37.07], [5.99, 3.92, 37.07], [1.37, 2.57, 37.04], [1.36, 5.28, 37.04], [4.45, 0.84, 36.09], [0.01, 3.92, 35.14], [2.71, 3.93, 35.14], [1.36, 5.46, 35.11], [1.36, 2.38, 35.11], [2.72, 0.85, 35.08], [0.01, 0.84, 35.08], [4.44, 3.89, 34.17], [1.36, 2.18, 33.14], [1.35, 5.66, 33.17], [6.0, 0.84, 33.15], [2.9, 0.84, 33.17], [4.5, 5.68, 33.21], [4.5, 2.16, 33.08], [1.43, 3.94, 32.17], [3.05, 0.73, 31.23], [5.73, 0.76, 31.1], [4.39, 2.43, 31.17], [4.4, 5.38, 31.35], [5.88, 4.01, 30.97], [3.24, 3.92, 31.41], [1.43, 0.79, 30.08], [4.22, 2.29, 29.3], [0.16, 4.45, 29.17], [2.05, 4.26, 29.01]], "relaxed_positions_A": [[4.3, 3.47, 6.69], [5.2, 1.05, 6.59], [5.19, 5.21, 7.91], [0.89, 0.9, 8.05], [0.48, 3.2, 7.77], [3.0, 6.12, 7.72], [0.97, 5.2, 9.49], [5.19, 0.99, 9.5], [4.06, 4.05, 9.61], [2.16, 2.09, 9.62], [4.05, 2.12, 11.18], [2.13, 4.04, 11.19], [0.0, 3.09, 11.16], [3.09, 6.16, 11.17], [2.13, 2.13, 12.72], [4.04, 4.04, 12.72], [5.21, 0.96, 12.89], [0.96, 5.21, 12.89], [5.2, 5.2, 14.42], [0.97, 0.97, 14.42], [0.0, 3.08, 14.42], [3.08, 0.0, 14.42], [0.96, 5.21, 15.95], [5.21, 0.96, 15.95], [4.04, 4.04, 16.12], [2.13, 2.13, 16.12], [4.05, 2.12, 17.65], [2.12, 4.05, 17.65], [0.0, 3.08, 17.65], [3.08, 0.0, 17.65], [2.13, 2.13, 19.18], [4.04, 4.04, 19.18], [5.21, 0.96, 19.35], [0.96, 5.21, 19.35], [5.2, 5.2, 20.88], [0.97, 0.97, 20.88], [0.0, 3.08, 20.88], [3.08, 0.0, 20.88], [0.96, 5.21, 22.41], [5.21, 0.96, 22.41], [4.04, 4.04, 22.58], [2.13, 2.13, 22.58], [4.06, 2.11, 24.11], [2.11, 4.05, 24.11], [-0.0, 3.1, 24.1], [3.05, -0.0, 24.1], [2.17, 2.07, 25.64], [3.95, 4.08, 25.67], [5.11, 0.81, 25.77], [1.05, 5.3, 25.89], [5.2, 5.17, 27.28], [1.11, 1.04, 27.48], [6.05, 3.02, 27.0], [2.93, 5.65, 27.84], [5.26, 0.87, 28.6], [2.55, 2.56, 28.45], [5.77, 1.22, 47.14], [4.42, 2.2, 46.69], [3.04, 3.28, 46.82], [0.76, 0.85, 45.72], [4.44, 5.14, 44.88], [4.53, 2.48, 44.78], [2.89, 3.93, 45.06], [5.87, 3.92, 44.67], [1.21, 2.59, 44.82], [1.27, 5.28, 44.93], [4.45, 0.68, 43.87], [0.03, 3.93, 42.81], [2.7, 3.91, 43.03], [1.4, 5.44, 42.92], [1.39, 2.38, 42.92], [2.72, 0.81, 42.9], [0.03, 0.79, 42.89], [4.39, 3.9, 41.94], [1.37, 2.17, 40.99], [1.38, 5.63, 40.99], [6.0, 0.81, 40.96], [2.92, 0.81, 40.96], [4.46, 5.63, 40.93], [4.45, 2.17, 40.93], [1.38, 3.9, 39.98], [3.1, 0.81, 39.03], [5.81, 0.82, 39.03], [4.46, 2.35, 39.0], [4.46, 5.44, 39.0], [5.81, 3.9, 38.97], [3.1, 3.89, 38.97], [1.37, 0.81, 38.02], [4.45, 5.25, 37.06], [4.46, 2.54, 37.06], [2.92, 3.9, 37.04], [6.0, 3.9, 37.03], [1.38, 2.54, 37.0], [1.37, 5.25, 37.0], [4.46, 0.81, 36.05], [0.02, 3.89, 35.1], [2.73, 3.9, 35.1], [1.37, 5.44, 35.07], [1.37, 2.35, 35.07], [2.73, 0.82, 35.04], [0.02, 0.81, 35.04], [4.45, 3.87, 34.09], [1.37, 2.16, 33.12], [1.36, 5.63, 33.15], [6.01, 0.81, 33.1], [2.91, 0.81, 33.12], [4.5, 5.65, 33.17], [4.51, 2.13, 33.06], [1.44, 3.91, 32.11], [3.06, 0.7, 31.2], [5.77, 0.75, 31.12], [4.42, 2.41, 31.14], [4.41, 5.36, 31.29], [5.9, 3.98, 30.96], [3.26, 3.89, 31.41], [1.43, 0.78, 30.0], [4.24, 2.27, 29.28], [0.15, 4.42, 29.12], [2.05, 4.27, 29.04]], "largest_force_eV_per_A": 0.06}, "notes_on_the_results": {"warnings": ["FeGa₃'s bare levels, and so the dipole, are those of its partly filled plane, and may be far from a real surface's. So may the line-up, where the crystals hardly bond.", "ZnGa₂O₄'s bare levels, and so the dipole, are those of its partly filled plane, and may be far from a real surface's. So may the line-up, where the crystals hardly bond.", "The crystals have begun to react or mix, and the values include that. These atoms have lost at least half of their shortest bonds to their own crystal, and are bonded to the other: 1 O of ZnGa₂O₄ (from Ga to Ga) and 1 O of ZnGa₂O₄ (from Zn to Ga).", "Alone, the slab of ZnGa₂O₄ has rearranged, moving an atom of O by 3.0 Å. Its bare levels are that slab's, and the work is measured against it.", "The joined cell is the search's own, and wasn't started again from the lower bare film, so it may not be the lowest. A lower one would have a higher work, and could have another line-up and dipole.", "The comparison with measurements had each search's own bare slabs and joined cell, so it doesn't test a work that is found this way."], "why_null": "Values of valence_offset_eV, conduction_offset_eV, work_of_separation_J_per_m2, shortest_distance_across_A, interface_dipole_eV, alignment, other_endings and bonding that aren't known to be sound are left out."}, "run_times": ["structure search with the learned potential PET-MAD and D3 (119 atoms): 835 s on 16 vCPUs (AMD EPYC).", "r²SCAN+rVV10 potentials and edges of a bulk crystal in our DFT code, 2 runs (14 to 16 atoms): 4 to 7 s each on 16 vCPUs (AMD EPYC).", "HSE06 band edges of a bulk crystal in our DFT code (16 atoms): 9 s on 60 vCPUs (AMD EPYC).", "HSE06 band edges of a bulk crystal in our DFT code (14 atoms): 18 s on 16 vCPUs (Intel Xeon).", "r²SCAN+rVV10 relaxation of a slab in our DFT code, 7 runs (56 to 119 atoms): 83 to 912 s each on 16 vCPUs (AMD EPYC, Intel Xeon).", "r²SCAN+rVV10 single point of a slab in our DFT code, 7 runs (56 to 119 atoms): 32 to 556 s each on 16 vCPUs (AMD EPYC, Intel Xeon).", "r²SCAN+rVV10 relaxation of the film that starts from the table's slab in our DFT code (63 atoms): 108 s on 16 vCPUs (Intel Xeon).", "r²SCAN+rVV10 single point of the film that starts from the table's slab in our DFT code (63 atoms): 35 s on 16 vCPUs (Intel Xeon).", "HSE06 band edges of FeGa₃, at listed points and over the zone, in our DFT code (16 atoms): 20 s on 16 vCPUs (AMD EPYC).", "HSE06 band edges of ZnGa₂O₄, at listed points and over the zone, in our DFT code (14 atoms): 19 s on 16 vCPUs (AMD EPYC)."]}